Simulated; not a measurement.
{"formula": "LaScPd2Si2", "space_group": "P-3m1", "property": "Bader charges", "method": {"name": "r²SCAN, with Bader's analysis of the density", "program": "our DFT code", "known_error": "In our tests on over 100 crystals, our DFT code's and VASP's mean charges of an element differed by 0.01 e in the median, and by about 0.3 e at most, in perchlorates, where our DFT code's match a calculation with all the electrons."}, "notes": ["A Bader charge is not an oxidation state: in a salt it's usually smaller, and in an alloy it also counts how the atoms share the space.", "Our own script averages the atoms' charges, and gives any maximum of the density on a bond between two like atoms of a non-metal or metalloid to those atoms.", "Electrons between the atoms, as in an electride, count as an atom's unless the density has a maximum there."], "structure": {"cell": {"a": 4.32, "c": 7.181}, "sites": [["La", "1a", 0, 0, 0], ["Sc", "1b", 0, 0, 0.5], ["Pd", "2d", "1/3", "2/3", 0.3192], ["Si", "2d", "1/3", "2/3", 0.7074]], "relaxed_in": "r²SCAN", "starting_structure": "a guess, made by putting other elements into a known structure and scaling its cell"}, "values": {"mean_charges_e": {"La": 1.6, "Sc": 1.61, "Pd": -1.13, "Si": -0.48}, "mean_basin_volumes_Å3": {"La": 22.7, "Sc": 10.2, "Pd": 21.9, "Si": 19.7}}, "ground_state": {"method": "r²SCAN", "program": "our DFT code", "energy_above_hull_meV_per_atom": 0, "magnetic_order": "none"}, "run_times": {"this_property": ["Our DFT code, r²SCAN single point with Bader charges (6 atoms, 972 k-points): 20 s on 4 vCPUs (AMD EPYC)."]}}